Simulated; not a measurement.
{"material": "P4₂/mnm RuO₂(100) on Pnma YScO₃(100)", "family": "metals on semiconductors and insulators", "design": {"substrate": "YScO3", "film": "RuO2", "fit": 1}, "method": "One abrupt interface between two stoichiometric slabs in vacuum, at 0 K, with the film strained to the substrate. Indices are on the axes of each space group's standard setting. Each crystal was relaxed beforehand in r²SCAN+rVV10 in VASP. The learned potential PET-MAD ranked its faces and endings, and with D3 chose the arrangement, and but for magnetic metals and some other magnets set the film's thinning and inner displacements and each slab's far face, which DFT holds as they are. r²SCAN+rVV10 in our DFT code (PAW, 480 eV, dipole correction) relaxed up to 6 Å on each side of the interface, and the same atoms of each slab alone, for up to three pairs of endings. The values are those of the pair with the highest work of separation less the cost of its two cuts, which is the potential's less what the bare slabs gain in DFT. Band edges are those of the unstrained bulk crystals in HSE06, plus any spin–orbit shift from r²SCAN in VASP, lined up by the atoms' potentials in each slab's middle, and followed to the interface along any field there.", "check_against_measurements": {"summary": "The barriers were compared with published measurements on 249 pairs, whatever face was measured and with a pair's two barriers related by its measured gap, and were 0.45 eV off for electrons and 0.53 for holes (root mean square), with the largest misses on wide gaps. Their differences between two substrates under one metal beat predicting none, though for electrons only narrowly without the gaps of over 5 eV, but those between two metals on one substrate didn't: they were 0.44 eV off against 0.38, though 70% of those measured at 0.2 eV or more had the right sign. The works were compared with those of 62 pairs, mostly from liquid drops on ceramics or glass and then raised by 28% (the median by which the solid metals' calculated surface energies exceed their liquids' measured surface tensions), and were 0.76 J/m² too high on average, most of all on nitrides, SiC and diamond, and their differences were worse than predicting none (1.04 against 0.54 J/m²). The dipole is unchecked. Where two metals' barriers were calculated to differ by 0.65 eV or more, the measured difference was typically a third of that, so a ranking of metals is the calculation's, and may not hold in real contacts. The 25 electron barriers that were calculated at 0.6 eV or less, with 1.5 eV or more for holes, were 0.5 eV too low on average. About a fifth of the library was added after this comparison: most of its magnets, ordered alloys and semimetals, every crystal of over 24 atoms, and those with Pr, Nd or a noble gas. Eleven electron barriers with those metals, seven of them Cr's, were then 0.77 eV off, or 0.43 without Cr on BN, which was 2.2 eV too low. Three more were stopped unfinished.", "properties": {"electron barrier": {"bar": "missed, with an error in a change of substrate of 0.63 eV, against a bar of 0.40 and 1.31 for predicting no change", "least_change_taken_as_resolved": "0.65 eV"}, "hole barrier": {"bar": "missed, with an error in a change of substrate of 0.80 eV, against a bar of 0.40 and 1.71 for predicting no change", "least_change_taken_as_resolved": "0.8 eV"}}, "failed": {"a barrier's change between two metals on one substrate": "an error of 0.44 eV, against a bar of 0.40 and 0.38 for predicting no change", "work of separation": "an error in a change of 1.04 J/m², against a bar of 0.45 and 0.54 for predicting no change"}}, "known_limit": "Against measurements of liquid metals on crystals with a gap, this method's works of separation did worse than predicting no change. They are those of ideal, clean faces, and can be many times the measured ones, above all on diamond, SiC and nitrides.", "warnings": ["Nothing tests how far the two crystals would react in time, or whether this interface could be grown. Other faces, endings or oxygen contents can give very different values."], "caution": "Some of these results are doubtful; see the notes after them.", "substrate": {"formula": "YScO3", "space_group": "Pnma", "lattice_lengths_A": [5.715, 7.888, 5.417], "face": "(100)", "cells_in_the_ending": 1, "outer_planes_before_relaxing": "O₂, YO at 0.8 Å, Sc₂ at 1.1 Å, YO at 1.4 Å", "on_the_relaxed_bare_face": "each element's outermost atom lies at a depth of 0.0 Å for O, 0.7 Å for Y and 0.9 Å for Sc", "hse06_gap_eV": 6.3, "r2scan_rvv10_gap_without_spin_orbit_coupling_eV": 5.03, "spin_orbit_coupling_included": true, "bare_ionisation_energy_eV": 7.09, "bare_electron_affinity_eV": 0.79}, "film": {"formula": "RuO2", "space_group": "P4_2/mnm", "lattice_lengths_A": [4.469, 4.469, 3.11], "face": "(100)", "cells_in_the_ending": 1, "outer_planes_before_relaxing": "O, Ru at 0.9 Å, O at 1.7 Å, O at 2.2 Å", "on_the_relaxed_bare_face": "each element's outermost atom lies at a depth of 0.0 Å for O and 0.9 Å for Ru", "note": "The lattice lengths are the unstrained crystal's, and the bare levels the strained film's.", "bare_work_function_eV": 5.78}, "fit": "3 cells of RuO₂(100) on 1 of YScO₃(100), with [01-1] along [001], in 42.7 Å² and 124 atoms; the film is strained by +3.2% and −0.7% in the plane and −1.8% along its normal", "values": {"electron_barrier_eV": 3.79, "hole_barrier_eV": 2.51, "work_of_separation_J_per_m2": 2.41, "shortest_distance_across_A": 1.9, "interface_dipole_eV": 1.19}, "standard_errors": {}, "definitions": {"electron_barrier_eV": "The substrate's conduction edge less the Fermi level.", "hole_barrier_eV": "The Fermi level less the substrate's valence edge.", "work_of_separation_J_per_m2": "The energy to part the interface into two relaxed slabs, with the film still strained.", "shortest_distance_across_A": "The shortest distance between an atom of the substrate and one of the film.", "interface_dipole_eV": "How far joining raises the film's levels against the substrate's, from where a common vacuum level puts them."}, "search": ["the learned potential PET-MAD, with D3's dispersion, relaxed 32 placings, and has a work of separation of 2.34 J/m² for this one", "YScO₃ ends, before relaxing and in one cell of its face, in O₂, YO at 0.8 Å, Sc₂ at 1.1 Å, YO at 1.4 Å", "RuO₂ ends, before relaxing and in one cell of its face, in O, Ru at 0.9 Å, O at 1.7 Å, O at 2.2 Å"], "other_endings": [], "bonding": "shortest distance across 1.90 Å (Ru–O, the film's atom first); contacts within 1.17 times their covalent radii and 0.7 Å of both atoms' shortest: Ru–O 7.0 per nm² at 1.90–2.22 Å, O–Sc 4.7 per nm² at 2.00–2.11 Å, O–Y 7.0 per nm² at 2.23–2.59 Å", "structure": {"cell_A": [[5.417, 0.0, 0.0], [0.0, 7.888, 0.0], [0.0, 0.0, 46.08]], "symbols": "O O Y O Sc Sc O Y O O O O Y O Sc Sc O Y O O O O Y O Sc Sc O Y O O O O Y O Sc Sc O Y O O O O Y O Sc Sc O Y O O O O Y O Sc Sc O Y O O O O Y O Sc Sc O Y O O O Ru O O Ru O O Ru O O Ru O O Ru O O Ru O O Ru O O Ru O O Ru O O Ru O O Ru O O Ru O O Ru O O Ru O O Ru O O Ru O O Ru O O Ru O", "substrate_atoms": 70, "positions_from_the_learned_potential_A": [[3.43, 3.81, 6.81], [3.43, 0.14, 6.81], [2.8, 5.92, 7.48], [0.57, 1.97, 7.25], [5.25, 0.12, 7.66], [5.25, 3.83, 7.66], [4.91, 5.92, 7.82], [2.65, 1.98, 7.82], [1.57, 4.49, 8.76], [1.57, 7.35, 8.76], [4.4, 3.44, 9.41], [4.4, 0.51, 9.41], [0.15, 5.92, 10.08], [1.99, 1.97, 10.09], [2.67, 0.02, 10.45], [2.67, 3.92, 10.45], [3.39, 5.92, 10.69], [5.3, 1.97, 10.84], [1.04, 4.48, 11.59], [1.05, 7.35, 11.59], [3.73, 3.41, 12.2], [3.73, 0.53, 12.2], [2.61, 5.92, 12.94], [0.7, 1.97, 12.98], [0.0, 0.0, 13.31], [0.0, 3.94, 13.31], [4.71, 5.92, 13.63], [2.81, 1.97, 13.67], [1.68, 4.48, 14.41], [1.68, 7.36, 14.41], [4.39, 3.41, 15.06], [4.39, 0.53, 15.06], [0.1, 5.92, 15.8], [2.01, 1.97, 15.84], [2.71, 0.0, 16.16], [2.71, 3.94, 16.16], [3.41, 5.92, 16.49], [5.31, 1.97, 16.53], [1.03, 4.48, 17.26], [1.03, 7.36, 17.26], [3.73, 3.41, 17.92], [3.73, 0.53, 17.92], [2.61, 5.92, 18.66], [0.7, 1.97, 18.69], [0.0, 0.0, 19.02], [0.0, 3.94, 19.02], [4.71, 5.92, 19.35], [2.81, 1.97, 19.38], [1.68, 4.48, 20.12], [1.68, 7.36, 20.12], [4.38, 3.44, 20.75], [4.38, 0.53, 20.72], [0.12, 5.92, 21.53], [2.04, 1.98, 21.55], [2.74, 7.86, 21.88], [2.72, 3.95, 21.87], [3.45, 5.92, 22.26], [5.31, 1.99, 22.18], [1.02, 4.46, 22.99], [1.1, 7.3, 23.05], [3.72, 3.61, 23.68], [3.83, 0.63, 23.44], [2.41, 5.68, 24.39], [0.61, 1.97, 24.24], [5.34, 0.03, 24.74], [0.03, 3.88, 24.87], [0.33, 5.98, 25.41], [2.69, 1.94, 24.97], [1.86, 3.8, 25.75], [3.85, 0.46, 26.03], [1.7, 3.09, 39.27], [0.34, 4.09, 38.37], [0.46, 2.21, 37.52], [1.39, 4.87, 37.03], [2.98, 4.04, 36.16], [4.57, 3.2, 35.29], [1.86, 3.21, 34.82], [0.28, 4.04, 33.95], [0.52, 2.27, 33.06], [1.42, 4.89, 32.65], [2.99, 4.05, 31.76], [4.57, 3.22, 30.9], [1.87, 3.22, 30.42], [0.28, 4.06, 29.56], [0.47, 2.26, 28.71], [1.37, 4.92, 28.2], [2.96, 4.14, 27.37], [4.41, 3.12, 26.39], [5.31, 5.72, 39.27], [3.95, 6.72, 38.37], [4.07, 4.84, 37.52], [5.0, 7.5, 37.03], [1.17, 6.67, 36.16], [2.76, 5.83, 35.29], [0.05, 5.84, 34.82], [3.89, 6.67, 33.95], [4.13, 4.9, 33.06], [5.03, 7.52, 32.65], [1.18, 6.68, 31.76], [2.76, 5.84, 30.9], [0.05, 5.85, 30.43], [3.89, 6.67, 29.55], [4.09, 4.85, 28.73], [5.04, 7.48, 28.22], [1.22, 6.7, 27.32], [2.87, 5.93, 26.57], [3.5, 0.46, 39.27], [2.14, 1.46, 38.37], [2.27, 7.47, 37.52], [3.2, 2.24, 37.03], [4.78, 1.41, 36.16], [0.96, 0.58, 35.29], [3.66, 0.58, 34.82], [2.08, 1.41, 33.95], [2.32, 7.53, 33.06], [3.22, 2.26, 32.65], [4.79, 1.42, 31.76], [0.96, 0.59, 30.9], [3.67, 0.58, 30.42], [2.08, 1.42, 29.55], [2.28, 7.49, 28.71], [3.14, 2.24, 28.18], [4.8, 1.4, 27.42], [1.05, 0.61, 26.42]], "relaxed_positions_A": [[3.43, 3.81, 6.81], [3.43, 0.14, 6.81], [2.8, 5.92, 7.48], [0.57, 1.97, 7.25], [5.25, 0.12, 7.66], [5.25, 3.83, 7.66], [4.91, 5.92, 7.82], [2.65, 1.98, 7.82], [1.57, 4.49, 8.76], [1.57, 7.35, 8.76], [4.4, 3.44, 9.41], [4.4, 0.51, 9.41], [0.15, 5.92, 10.08], [1.99, 1.97, 10.09], [2.67, 0.02, 10.45], [2.67, 3.92, 10.45], [3.39, 5.92, 10.69], [5.3, 1.97, 10.84], [1.04, 4.48, 11.59], [1.05, 7.35, 11.59], [3.73, 3.41, 12.2], [3.73, 0.53, 12.2], [2.61, 5.92, 12.94], [0.7, 1.97, 12.98], [0.0, 0.0, 13.31], [0.0, 3.94, 13.31], [4.71, 5.92, 13.63], [2.81, 1.97, 13.67], [1.68, 4.48, 14.41], [1.68, 7.36, 14.41], [4.39, 3.41, 15.06], [4.39, 0.53, 15.06], [0.1, 5.92, 15.8], [2.01, 1.97, 15.84], [2.71, 0.0, 16.16], [2.71, 3.94, 16.16], [3.41, 5.92, 16.49], [5.31, 1.97, 16.53], [1.03, 4.48, 17.26], [1.03, 7.36, 17.26], [3.73, 3.41, 17.92], [3.73, 0.53, 17.92], [2.61, 5.92, 18.66], [0.7, 1.97, 18.69], [0.0, 0.0, 19.02], [0.0, 3.94, 19.02], [4.71, 5.92, 19.35], [2.81, 1.97, 19.38], [1.68, 4.48, 20.12], [1.68, 7.36, 20.12], [4.38, 3.45, 20.76], [4.39, 0.53, 20.73], [0.11, 5.92, 21.52], [2.04, 1.98, 21.57], [2.74, 7.86, 21.88], [2.72, 3.95, 21.87], [3.45, 5.92, 22.27], [5.31, 2.0, 22.18], [1.02, 4.46, 22.99], [1.11, 7.3, 23.07], [3.71, 3.62, 23.69], [3.84, 0.63, 23.44], [2.41, 5.67, 24.39], [0.59, 1.97, 24.25], [5.34, 0.03, 24.74], [0.03, 3.89, 24.87], [0.33, 5.98, 25.42], [2.68, 1.94, 24.94], [1.86, 3.76, 25.76], [3.83, 0.48, 26.04], [1.69, 3.08, 39.25], [0.33, 4.08, 38.34], [0.46, 2.21, 37.49], [1.39, 4.87, 37.0], [2.98, 4.03, 36.13], [4.56, 3.2, 35.26], [1.85, 3.2, 34.79], [0.27, 4.04, 33.92], [0.51, 2.26, 33.03], [1.41, 4.89, 32.62], [2.99, 4.05, 31.74], [4.58, 3.21, 30.87], [1.88, 3.21, 30.41], [0.28, 4.05, 29.54], [0.47, 2.26, 28.68], [1.37, 4.92, 28.19], [2.96, 4.13, 27.38], [4.43, 3.12, 26.4], [5.3, 5.71, 39.25], [3.95, 6.71, 38.34], [4.07, 4.84, 37.49], [5.0, 7.49, 37.0], [1.17, 6.66, 36.13], [2.76, 5.83, 35.26], [0.05, 5.83, 34.79], [3.89, 6.67, 33.92], [4.12, 4.89, 33.03], [5.03, 7.52, 32.62], [1.18, 6.68, 31.74], [2.76, 5.84, 30.86], [0.05, 5.85, 30.42], [3.89, 6.68, 29.53], [4.1, 4.85, 28.71], [5.03, 7.48, 28.2], [1.22, 6.7, 27.33], [2.87, 5.93, 26.56], [3.5, 0.45, 39.25], [2.14, 1.45, 38.34], [2.26, 7.47, 37.49], [3.19, 2.24, 37.0], [4.78, 1.4, 36.13], [0.95, 0.57, 35.26], [3.66, 0.57, 34.79], [2.08, 1.41, 33.92], [2.32, 7.52, 33.03], [3.22, 2.26, 32.62], [4.79, 1.42, 31.74], [0.96, 0.58, 30.87], [3.67, 0.58, 30.4], [2.08, 1.41, 29.53], [2.28, 7.49, 28.69], [3.14, 2.24, 28.17], [4.79, 1.39, 27.4], [1.04, 0.6, 26.44]], "largest_force_eV_per_A": 0.017}, "notes_on_the_results": {"warnings": ["The joined cell has rearranged, moving an atom of O in YScO₃ by 2.4 Å, and another search could end elsewhere."]}, "run_times": ["structure search with the learned potential PET-MAD and D3 (124 atoms): 361 s on 16 vCPUs (AMD EPYC).", "r²SCAN+rVV10 potentials and edges of a bulk crystal in our DFT code (20 atoms): 13 s on 16 vCPUs (AMD EPYC).", "HSE06 band edges of a bulk crystal in our DFT code (20 atoms): 14 s on 60 vCPUs (AMD EPYC).", "r²SCAN+rVV10 relaxation of a slab in our DFT code, 3 runs (54 to 124 atoms): 46 to 384 s each on 16 vCPUs (AMD EPYC, Intel Xeon).", "r²SCAN+rVV10 single point of a slab in our DFT code, 3 runs (54 to 124 atoms): 48 to 312 s each on 16 vCPUs (AMD EPYC, Intel Xeon)."]}